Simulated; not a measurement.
{"material": "R-3m SrZrN₂(10-14) on Pnma SnSe(100)", "family": "junctions of semiconductors and insulators", "design": {"substrate": "SnSe", "film": "SrZrN2", "fit": 1}, "method": "One abrupt interface between two stoichiometric slabs in vacuum, at 0 K, with the film strained to the substrate. Indices are on the axes of each space group's standard setting. Each crystal was relaxed beforehand in r²SCAN+rVV10 in VASP. The learned potential PET-MAD ranked its faces and endings, and with D3 chose the arrangement, and but for magnetic metals and some other magnets set the film's thinning and inner displacements and each slab's far face, which DFT holds as they are. r²SCAN+rVV10 in our DFT code (PAW, 480 eV, dipole correction) relaxed up to 6 Å on each side of the interface, and the same atoms of each slab alone, for up to three pairs of endings. The values are those of the pair with the highest work of separation less the cost of its two cuts, which is the potential's less what the bare slabs gain in DFT. Band edges are those of the unstrained bulk crystals in HSE06, plus any spin–orbit shift from r²SCAN in VASP, lined up by the atoms' potentials in each slab's middle, and followed to the interface along any field there.", "check_against_measurements": {"summary": "The valence offsets were compared with published measurements on 103 pairs, whatever face was measured, and the conduction offsets on 40, many of them derived from measured gaps. They were 0.91 and 0.93 eV off (root mean square). Half of the valence offsets were within 0.38 eV, but 19 missed by over 1 eV, and the worst by 3.9 eV. Sorted afterwards, those with a face that is said to be made neutral by a partly filled plane, or with a warning of a field, did no better than predicting no change, and those with a gap of over 6 eV were about 1.2 eV off. The work and the dipole are unchecked. About a fifth of the library was added after this comparison: most of its magnets, ordered alloys and semimetals, every crystal of over 24 atoms, and those with Pr, Nd or a noble gas.", "properties": {"valence offset": {"bar": "missed, with a mean error in a change of 0.92 eV, against a bar of 0.35 and 1.76 for predicting no change", "least_change_taken_as_resolved": "0.95 eV"}, "conduction offset": {"bar": "missed, with a mean error in a change of 0.70 eV, against a bar of 0.35 and 1.42 for predicting no change", "least_change_taken_as_resolved": "0.95 eV"}}}, "known_limit": "Our DFT code often warns that a k-mesh, which is shifted off Γ, lacks the crystal's symmetry. For 107 bulk crystals with that warning, the HSE06 gaps were within 0.1 eV of VASP's. Its effect on the slabs is untested.", "warnings": ["Nothing tests how far the two crystals would react in time, or whether this interface could be grown. Other faces, endings or oxygen contents can give very different values."], "substrate": {"formula": "SnSe", "space_group": "Pnma", "lattice_lengths_A": [11.486, 4.112, 4.608], "face": "(100)", "cells_in_the_ending": 1, "outer_planes_before_relaxing": "Sn, Se at 0.3 Å, Se at 2.7 Å", "on_the_relaxed_bare_face": "each element's outermost atom lies at a depth of 0.0 Å for Sn and 0.3 Å for Se", "hse06_gap_eV": 0.98, "r2scan_rvv10_gap_without_spin_orbit_coupling_eV": 0.84, "spin_orbit_coupling_included": true, "bare_ionisation_energy_eV": 4.74, "bare_electron_affinity_eV": 3.75}, "film": {"formula": "SrZrN2", "space_group": "R-3m", "lattice_lengths_A": [3.37, 3.37, 17.731], "face": "(10-14)", "cells_in_the_ending": 1, "outer_planes_before_relaxing": "SrZrN, N at 0.3 Å, SrZrN at 2.5 Å, N at 2.8 Å", "on_the_relaxed_bare_face": "each element's outermost atom lies at a depth of 0.0 Å for Sr, 0.2 Å for N and 0.4 Å for Zr", "note": "The lattice lengths are the unstrained crystal's, and the bare levels the strained film's.", "hse06_gap_eV": 1.15, "r2scan_rvv10_gap_without_spin_orbit_coupling_eV": 0.6, "spin_orbit_coupling_included": true, "bare_ionisation_energy_eV": 3.41, "bare_electron_affinity_eV": 2.26}, "fit": "4 cells of SrZrN₂(10-14) on 5 of SnSe(100), with [04-4-1] along [02-1], in 94.7 Å² and 240 atoms; the film is strained by +3.8% and −4.3% in the plane and +0.3% along its normal", "values": {"valence_offset_eV": 0.17, "conduction_offset_eV": 0.34, "work_of_separation_J_per_m2": 0.76, "shortest_distance_across_A": 2.12, "interface_dipole_eV": -1.15, "alignment": "staggered (type II), with the lower conduction edge in SnSe and the higher valence edge in SrZrN₂"}, "standard_errors": {}, "definitions": {"valence_offset_eV": "The film's valence edge less the substrate's.", "conduction_offset_eV": "The film's conduction edge less the substrate's.", "work_of_separation_J_per_m2": "The energy to part the interface into two relaxed slabs, with the film still strained.", "shortest_distance_across_A": "The shortest distance between an atom of the substrate and one of the film.", "interface_dipole_eV": "How far joining raises the film's levels against the substrate's, from where a common vacuum level puts them."}, "search": ["the learned potential PET-MAD, with D3's dispersion, relaxed 32 placings, and has a work of separation of 0.88 J/m² for this one", "SnSe ends, before relaxing and in one cell of its face, in Sn, Se at 0.3 Å, Se at 2.7 Å", "SrZrN₂ ends, before relaxing and in one cell of its face, in SrZrN, N at 0.3 Å, SrZrN at 2.5 Å, N at 2.8 Å"], "other_endings": [], "bonding": "shortest distance across 2.12 Å (N–Sn, the film's atom first); contacts within 1.17 times their covalent radii and 0.7 Å of both atoms' shortest: N–Sn 1.1 per nm² at 2.12 Å, Sr–Se 5.3 per nm² at 3.26–3.67 Å, Sr–Sn 4.2 per nm² at 3.33–3.81 Å, Zr–Se 1.1 per nm² at 3.33 Å, Zr–Sn 2.1 per nm² at 3.34–3.37 Å", "structure": {"cell_A": [[-8.224, 4.608, 0.0], [-4.112, -9.216, 0.0], [0.0, 0.0, 60.48]], "symbols": "Sn Se Se Sn Sn Se Se Sn Sn Se Se Sn Sn Se Se Sn Sn Se Se Sn Sn Se Se Sn Sn Se Se Sn Sn Se Se Sn Sn Se Se Sn Sn Se Se Sn Sn Se Se Sn Sn Se Se Sn Sn Se Se Sn Sn Se Se Sn Sn Se Se Sn Sn Se Se Sn Sn Se Se Sn Sn Se Se Sn Sn Se Se Sn Sn Se Se Sn N Sr Zr N N Sr Zr N N Sr Zr N N Sr Zr N N Sr Zr N N Sr Zr N N Sr Zr N N Sr Zr N N Sr Zr N N Sr Zr N N Sr Zr N N Sr Zr N N Sr Zr N N Sr Zr N N Sr Zr N N Sr Zr N N Sr Zr N N Sr Zr N N Sr Zr N N Sr Zr N N Sr Zr N N Sr Zr N N Sr Zr N N Sr Zr N N Sr Zr N N Sr Zr N N Sr Zr N N Sr Zr N N Sr Zr N N Sr Zr N N Sr Zr N N Sr Zr N N Sr Zr N N Sr Zr N N Sr Zr N N Sr Zr N N Sr Zr N N Sr Zr N N Sr Zr N N Sr Zr N", "substrate_atoms": 80, "positions_from_the_learned_potential_A": [[-5.16, -0.48, 7.49], [-7.21, -2.34, 7.79], [-5.16, -0.03, 10.19], [-7.21, -2.8, 10.49], [-5.14, -1.74, 13.25], [-7.2, -4.52, 13.59], [-5.14, -2.22, 15.98], [-7.2, -4.04, 16.31], [-5.14, -0.56, 19.0], [-7.2, -2.39, 19.33], [-5.14, -0.09, 21.72], [-7.2, -2.87, 22.06], [-5.09, -1.89, 24.78], [-7.18, -4.47, 25.11], [-5.21, -2.05, 27.72], [-7.17, -4.06, 27.8], [-9.27, -5.09, 7.49], [-7.21, 2.27, 7.79], [-9.27, -4.64, 10.19], [-7.21, 1.81, 10.49], [-5.14, 2.87, 13.25], [-7.2, 0.09, 13.59], [-5.14, 2.39, 15.98], [-7.2, 0.56, 16.31], [-9.25, -5.17, 19.0], [-7.2, 2.22, 19.33], [-9.25, -4.7, 21.72], [-7.2, 1.74, 22.06], [-9.2, -6.34, 24.74], [-7.2, 0.06, 24.98], [-5.09, 2.24, 27.55], [-7.24, 0.51, 27.52], [-1.04, -0.48, 7.49], [-3.1, -2.34, 7.79], [-1.05, -0.03, 10.19], [-3.1, -2.8, 10.49], [-1.03, -1.74, 13.25], [-3.08, -4.52, 13.59], [-1.03, -2.22, 15.98], [-3.08, -4.04, 16.31], [-1.03, -0.56, 19.0], [-3.08, -2.39, 19.33], [-1.03, -0.09, 21.72], [-3.08, -2.87, 22.06], [-1.04, -1.84, 24.72], [-3.1, -4.43, 25.09], [-1.0, -2.08, 27.54], [-3.08, -3.71, 28.4], [-5.16, -5.09, 7.49], [-7.21, -6.95, 7.79], [-5.16, -4.64, 10.19], [-7.21, -7.41, 10.49], [-5.14, -6.35, 13.25], [-3.08, 0.09, 13.59], [-5.14, -6.82, 15.98], [-3.08, 0.56, 16.31], [-5.14, -5.17, 19.0], [-7.2, -7.0, 19.33], [-5.14, -4.7, 21.72], [-7.2, -7.48, 22.06], [-5.06, -6.23, 24.72], [-3.08, 0.02, 24.95], [-5.13, -6.95, 27.57], [-3.01, 0.25, 27.57], [-9.27, -0.48, 7.49], [-3.1, -6.95, 7.79], [-9.27, -0.03, 10.19], [-11.33, -2.8, 10.49], [-9.25, -1.74, 13.25], [-11.31, -4.52, 13.59], [-9.25, -2.22, 15.98], [-11.31, -4.04, 16.31], [-9.25, -0.56, 19.0], [-11.31, -2.39, 19.33], [-9.25, -0.09, 21.72], [-11.31, -2.87, 22.06], [-9.39, -1.7, 24.78], [-11.29, -4.57, 25.16], [-9.26, -2.21, 27.58], [-11.27, -4.19, 27.8], [-3.59, -7.75, 52.77], [-4.6, 1.89, 52.99], [-9.72, -3.89, 52.57], [-6.74, 3.16, 52.56], [-9.69, -4.03, 50.48], [-3.57, -7.21, 50.33], [-6.69, 3.02, 50.36], [-4.65, 2.22, 50.21], [-6.66, 3.0, 48.06], [-9.78, -3.65, 47.91], [-4.64, 2.11, 47.91], [-3.65, -6.84, 47.76], [-4.65, 2.01, 45.62], [-6.74, 3.42, 45.47], [-3.66, -6.94, 45.47], [-9.87, -3.23, 45.32], [-3.67, -7.05, 43.18], [-4.74, 2.43, 43.02], [-9.87, -3.33, 43.02], [-10.94, -5.37, 42.87], [-9.89, -3.43, 40.73], [-3.76, -6.62, 40.58], [-6.84, 3.74, 40.58], [-8.94, -6.36, 40.43], [-6.85, 3.64, 38.29], [-9.97, -3.01, 38.14], [-8.94, -6.46, 38.14], [-3.84, -6.2, 37.98], [-4.84, 2.65, 35.85], [-11.05, -5.15, 35.69], [-3.85, -6.3, 35.69], [-10.06, -2.59, 35.54], [-3.85, -6.41, 33.41], [-9.03, -6.23, 33.27], [-10.04, -2.61, 33.25], [-11.13, -4.75, 33.16], [-9.99, -2.76, 31.09], [-8.97, -0.42, 30.41], [-8.05, -3.74, 31.06], [-9.0, -5.63, 30.9], [-2.56, 0.31, 52.77], [-7.68, 0.73, 52.99], [-0.46, -0.44, 52.57], [-1.6, -2.6, 52.56], [-0.44, -0.58, 50.48], [-2.54, 0.86, 50.33], [-1.55, -2.74, 50.36], [-7.73, 1.07, 50.21], [-1.52, -2.76, 48.06], [-0.53, -0.19, 47.91], [-7.72, 0.96, 47.91], [-2.62, 1.22, 47.76], [-7.74, 0.86, 45.62], [-1.6, -2.34, 45.47], [-2.63, 1.12, 45.47], [-0.62, 0.23, 45.32], [-2.64, 1.02, 43.18], [-7.82, 1.28, 43.02], [-0.62, 0.13, 43.02], [-1.69, -1.92, 42.87], [-0.63, 0.02, 40.73], [-2.73, 1.44, 40.58], [-1.7, -2.02, 40.58], [-7.91, 1.7, 40.43], [-1.71, -2.12, 38.29], [-4.83, -8.77, 38.14], [-7.91, 1.6, 38.14], [-6.93, -7.35, 37.98], [-7.93, 1.5, 35.85], [-1.8, -1.69, 35.69], [-6.93, -7.45, 35.69], [-4.92, -8.35, 35.54], [-6.92, -7.56, 33.44], [-8.01, 1.86, 33.25], [-4.89, -8.35, 33.25], [-1.88, -1.33, 33.08], [-4.88, -8.55, 31.05], [-3.92, -6.2, 30.44], [-11.08, -4.9, 31.05], [-7.98, 2.44, 30.89], [-5.64, -0.84, 52.77], [-2.54, -5.03, 52.99], [-3.55, -1.59, 52.57], [-4.68, -3.75, 52.56], [-3.52, -1.73, 50.48], [-5.63, -0.29, 50.33], [-4.63, -3.89, 50.36], [-2.59, -4.69, 50.21], [-4.6, -3.91, 48.06], [-3.61, -1.35, 47.91], [-2.58, -4.8, 47.91], [-5.71, 0.07, 47.76], [-2.6, -4.9, 45.62], [-4.69, -3.49, 45.47], [-5.71, -0.03, 45.47], [-3.7, -0.92, 45.32], [-5.73, -0.14, 43.18], [-2.68, -4.48, 43.02], [-3.71, -1.02, 43.02], [-4.78, -3.07, 42.87], [-3.72, -1.13, 40.73], [-5.81, 0.29, 40.58], [-4.78, -3.17, 40.58], [-2.77, -4.06, 40.43], [-4.79, -3.27, 38.29], [-3.8, -0.7, 38.14], [-2.77, -4.16, 38.14], [-5.9, 0.71, 37.98], [-2.79, -4.26, 35.85], [-4.88, -2.85, 35.69], [-5.91, 0.61, 35.69], [-3.89, -0.28, 35.54], [-5.91, 0.5, 33.42], [-2.86, -3.91, 33.12], [-3.86, -0.31, 33.21], [-4.95, -2.45, 33.1], [-3.82, -0.41, 31.07], [-6.99, -7.11, 30.39], [-1.8, -1.31, 30.98], [-2.86, -3.3, 30.54], [-8.73, -1.99, 52.77], [-5.63, -6.18, 52.99], [-6.63, -2.74, 52.57], [-7.76, -4.9, 52.56], [-6.61, -2.88, 50.48], [-8.71, -1.45, 50.33], [-7.72, -5.04, 50.36], [-5.67, -5.85, 50.21], [-7.69, -5.07, 48.06], [-6.7, -2.5, 47.91], [-5.67, -5.95, 47.91], [-8.79, -1.08, 47.76], [-5.68, -6.06, 45.62], [-7.77, -4.64, 45.47], [-8.8, -1.18, 45.47], [-6.78, -2.08, 45.32], [-8.81, -1.29, 43.18], [-5.76, -5.63, 43.02], [-6.79, -2.18, 43.02], [-7.86, -4.22, 42.87], [-6.8, -2.28, 40.73], [-8.9, -0.86, 40.58], [-7.87, -4.32, 40.58], [-5.85, -5.21, 40.43], [-7.88, -4.42, 38.29], [-6.89, -1.86, 38.14], [-5.86, -5.31, 38.14], [-8.98, -0.44, 37.98], [-5.87, -5.41, 35.85], [-7.96, -4.0, 35.69], [-8.99, -0.54, 35.69], [-6.98, -1.43, 35.54], [-8.99, -0.64, 33.41], [-5.94, -5.06, 33.24], [-6.95, -1.44, 33.26], [-8.04, -3.61, 33.15], [-6.92, -1.61, 31.08], [-5.92, 0.89, 30.53], [-5.03, -2.54, 30.99], [-5.9, -4.47, 30.85]], "relaxed_positions_A": [[-5.16, -0.48, 7.49], [-7.21, -2.34, 7.79], [-5.16, -0.03, 10.19], [-7.21, -2.8, 10.49], [-5.14, -1.74, 13.25], [-7.2, -4.52, 13.59], [-5.14, -2.22, 15.98], [-7.2, -4.04, 16.31], [-5.14, -0.56, 19.0], [-7.2, -2.39, 19.33], [-5.14, -0.09, 21.72], [-7.2, -2.87, 22.06], [-5.11, -1.94, 24.88], [-7.18, -4.51, 25.1], [-5.23, -2.05, 27.71], [-7.16, -4.08, 27.84], [-9.27, -5.09, 7.49], [-7.21, 2.27, 7.79], [-9.27, -4.64, 10.19], [-7.21, 1.81, 10.49], [-5.14, 2.87, 13.25], [-7.2, 0.09, 13.59], [-5.14, 2.39, 15.98], [-7.2, 0.56, 16.31], [-9.25, -5.17, 19.0], [-7.2, 2.22, 19.33], [-9.25, -4.7, 21.72], [-7.2, 1.74, 22.06], [-9.21, -6.36, 24.77], [-7.21, 0.05, 24.98], [-5.11, 2.26, 27.53], [-7.29, 0.58, 27.54], [-1.04, -0.48, 7.49], [-3.1, -2.34, 7.79], [-1.05, -0.03, 10.19], [-3.1, -2.8, 10.49], [-1.03, -1.74, 13.25], [-3.08, -4.52, 13.59], [-1.03, -2.22, 15.98], [-3.08, -4.04, 16.31], [-1.03, -0.56, 19.0], [-3.08, -2.39, 19.33], [-1.03, -0.09, 21.72], [-3.08, -2.87, 22.06], [-1.04, -1.82, 24.72], [-3.11, -4.43, 25.04], [-1.02, -2.04, 27.48], [-3.09, -3.71, 28.44], [-5.16, -5.09, 7.49], [-7.21, -6.95, 7.79], [-5.16, -4.64, 10.19], [-7.21, -7.41, 10.49], [-5.14, -6.35, 13.25], [-3.08, 0.09, 13.59], [-5.14, -6.82, 15.98], [-3.08, 0.56, 16.31], [-5.14, -5.17, 19.0], [-7.2, -7.0, 19.33], [-5.14, -4.7, 21.72], [-7.2, -7.48, 22.06], [-5.06, -6.25, 24.76], [-3.12, -0.0, 24.93], [-5.14, -6.95, 27.55], [-3.03, 0.26, 27.57], [-9.27, -0.48, 7.49], [-3.1, -6.95, 7.79], [-9.27, -0.03, 10.19], [-11.33, -2.8, 10.49], [-9.25, -1.74, 13.25], [-11.31, -4.52, 13.59], [-9.25, -2.22, 15.98], [-11.31, -4.04, 16.31], [-9.25, -0.56, 19.0], [-11.31, -2.39, 19.33], [-9.25, -0.09, 21.72], [-11.31, -2.87, 22.06], [-9.37, -1.71, 24.8], [-11.28, -4.57, 25.12], [-9.26, -2.22, 27.55], [-11.26, -4.18, 27.8], [-3.58, -7.74, 52.77], [-4.59, 1.9, 53.0], [-9.71, -3.88, 52.58], [-6.73, 3.18, 52.57], [-9.68, -4.02, 50.48], [-3.56, -7.19, 50.34], [-6.68, 3.03, 50.37], [-4.64, 2.23, 50.22], [-6.65, 3.01, 48.07], [-9.77, -3.64, 47.92], [-4.63, 2.12, 47.92], [-3.64, -6.83, 47.77], [-4.64, 2.02, 45.63], [-6.74, 3.44, 45.48], [-3.65, -6.93, 45.47], [-9.86, -3.22, 45.32], [-3.66, -7.04, 43.18], [-4.73, 2.44, 43.03], [-9.87, -3.32, 43.03], [-10.94, -5.36, 42.88], [-9.88, -3.42, 40.74], [-3.75, -6.61, 40.59], [-6.83, 3.76, 40.59], [-8.93, -6.35, 40.43], [-6.84, 3.65, 38.3], [-9.96, -2.99, 38.14], [-8.93, -6.45, 38.14], [-3.84, -6.19, 37.99], [-4.83, 2.66, 35.85], [-11.04, -5.14, 35.7], [-3.84, -6.29, 35.7], [-10.05, -2.57, 35.55], [-3.85, -6.41, 33.39], [-9.02, -6.22, 33.28], [-10.03, -2.61, 33.26], [-11.13, -4.75, 33.16], [-9.98, -2.76, 31.08], [-8.98, -0.46, 30.46], [-8.04, -3.74, 31.08], [-9.0, -5.62, 30.89], [-2.55, 0.33, 52.77], [-7.67, 0.75, 53.0], [-0.45, -0.42, 52.58], [-1.59, -2.58, 52.57], [-0.43, -0.56, 50.48], [-2.53, 0.87, 50.34], [-1.54, -2.73, 50.37], [-7.72, 1.08, 50.22], [-1.51, -2.75, 48.07], [-0.52, -0.18, 47.92], [-7.71, 0.97, 47.92], [-2.62, 1.23, 47.77], [-7.73, 0.87, 45.63], [-1.6, -2.32, 45.48], [-2.62, 1.13, 45.47], [-0.61, 0.24, 45.32], [-2.63, 1.03, 43.18], [-7.81, 1.29, 43.03], [-0.61, 0.14, 43.03], [-1.68, -1.9, 42.88], [-0.63, 0.04, 40.74], [-2.72, 1.45, 40.59], [-1.69, -2.0, 40.59], [-7.9, 1.71, 40.43], [-1.7, -2.11, 38.3], [-4.82, -8.76, 38.14], [-7.91, 1.61, 38.14], [-6.92, -7.34, 37.99], [-7.92, 1.51, 35.85], [-1.79, -1.68, 35.7], [-6.92, -7.44, 35.7], [-4.91, -8.33, 35.55], [-6.92, -7.56, 33.42], [-8.0, 1.86, 33.26], [-4.88, -8.35, 33.26], [-1.88, -1.32, 33.08], [-4.87, -8.55, 31.04], [-3.92, -6.23, 30.48], [-11.07, -4.91, 31.06], [-7.98, 2.45, 30.87], [-5.63, -0.83, 52.77], [-2.53, -5.01, 53.0], [-3.54, -1.58, 52.58], [-4.67, -3.73, 52.57], [-3.52, -1.72, 50.48], [-5.62, -0.28, 50.34], [-4.62, -3.88, 50.37], [-2.58, -4.68, 50.22], [-4.6, -3.9, 48.07], [-3.6, -1.33, 47.92], [-2.57, -4.79, 47.92], [-5.7, 0.08, 47.77], [-2.59, -4.89, 45.63], [-4.68, -3.48, 45.48], [-5.71, -0.02, 45.47], [-3.69, -0.91, 45.32], [-5.72, -0.12, 43.18], [-2.67, -4.47, 43.03], [-3.7, -1.01, 43.03], [-4.77, -3.06, 42.88], [-3.71, -1.12, 40.74], [-5.8, 0.3, 40.59], [-4.77, -3.15, 40.59], [-2.76, -4.05, 40.43], [-4.79, -3.26, 38.3], [-3.79, -0.69, 38.14], [-2.76, -4.15, 38.14], [-5.89, 0.72, 37.99], [-2.78, -4.25, 35.85], [-4.87, -2.83, 35.7], [-5.9, 0.62, 35.7], [-3.88, -0.27, 35.55], [-5.9, 0.5, 33.41], [-2.85, -3.91, 33.13], [-3.85, -0.29, 33.22], [-4.95, -2.45, 33.1], [-3.82, -0.41, 31.07], [-7.0, -7.14, 30.45], [-1.79, -1.3, 31.0], [-2.86, -3.28, 30.51], [-8.72, -1.98, 52.77], [-5.62, -6.17, 53.0], [-6.62, -2.73, 52.58], [-7.76, -4.89, 52.57], [-6.6, -2.87, 50.48], [-8.7, -1.43, 50.34], [-7.71, -5.03, 50.37], [-5.66, -5.83, 50.22], [-7.68, -5.05, 48.07], [-6.69, -2.48, 47.92], [-5.66, -5.94, 47.92], [-8.78, -1.07, 47.77], [-5.67, -6.04, 45.63], [-7.76, -4.63, 45.48], [-8.79, -1.17, 45.47], [-6.78, -2.06, 45.32], [-8.8, -1.28, 43.18], [-5.76, -5.62, 43.03], [-6.78, -2.16, 43.03], [-7.85, -4.21, 42.88], [-6.79, -2.27, 40.74], [-8.89, -0.85, 40.59], [-7.86, -4.31, 40.59], [-5.84, -5.2, 40.43], [-7.87, -4.41, 38.3], [-6.88, -1.84, 38.14], [-5.85, -5.3, 38.14], [-8.98, -0.43, 37.99], [-5.86, -5.4, 35.85], [-7.95, -3.99, 35.7], [-8.98, -0.53, 35.7], [-6.97, -1.42, 35.55], [-8.98, -0.65, 33.4], [-5.93, -5.06, 33.24], [-6.94, -1.43, 33.27], [-8.04, -3.61, 33.15], [-6.91, -1.6, 31.08], [-5.94, 0.88, 30.57], [-5.01, -2.51, 31.0], [-5.91, -4.46, 30.81]], "largest_force_eV_per_A": 0.045}, "run_times": ["structure search with the learned potential PET-MAD and D3 (240 atoms): 411 s on 16 vCPUs (AMD EPYC).", "r²SCAN+rVV10 potentials and edges of a bulk crystal in our DFT code, 2 runs (4 to 8 atoms): 5 to 18 s each on 16 vCPUs (AMD EPYC).", "HSE06 band edges of a bulk crystal in our DFT code, 2 runs (4 to 8 atoms): 13 to 15 s each on 16 vCPUs (AMD EPYC).", "r²SCAN+rVV10 relaxation of a slab in our DFT code, 3 runs (80 to 240 atoms): 195 to 3,098 s each on 16 vCPUs (Intel Xeon).", "r²SCAN+rVV10 single point of a slab in our DFT code, 3 runs (80 to 240 atoms): 61 to 717 s each on 16 vCPUs (Intel Xeon)."]}